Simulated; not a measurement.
{"film": "amorphous In–Ga oxide (In:Ga = 1:5)", "defect": "one H in an oxygen vacancy", "series": "Single H atoms in oxygen vacancies in amorphous In–Ga oxide (In:Ga = 1:5), from site to site", "method": "Plane-wave PAW DFT in our DFT code, at the one k-point (¼, ¼, ¼) and at the film's own fixed lattice. r²SCAN found the structures, with the middle of a smooth cutoff at 330 eV in the searches and then at 540 eV. HSE06, DD-PBE0 and HISS are single points at those structures, at 510 eV. DD-PBE0 has 1/ε∞ = 0.298 of exact exchange, by the film's calculated ε∞, and HISS is a double range-separated hybrid. An even number of electrons was relaxed without spin, and then tested for a lower magnetic state in r²SCAN, but in the hybrids only at saddles with a narrow gap. \"HSE06, relaxed\" is no single point, but has each structure converged again in HSE06. At each charge DFT relaxed starting structures about the site, and for a full shell that stayed there a learned potential proposed more. The lowest form at the site was taken, which needn't be the lowest in the cell. Where hops were searched, it then settled, step by step, into any lower minimum that it reaches with its electrons kept, either over less than 0.2 eV or, if that minimum is no hop away, by a way no higher than its lowest hop. Values are for the settled form unless they say otherwise. Only forms with the H on metal were searched, and a hydroxyl beside trapped electrons may lie lower. Further electrons count as the defect's if a metal within 4.2 Å of the H has a good share of them, so their trap may be a new bond beside it. Some starts at −1 moved metals or an O by 1 to 3 Å to make room for one, and how fast such a form arises is unknown. The learned potential followed up only the first round of those starts, and only where that gave a new or lower form. A hop moves an O or H by over 1.5 Å to another site, or changes what an H is bonded to. It keeps any trapped electrons at every minimum and saddle on its way, and in r²SCAN has a barrier back of at least 0.15 eV. Its barrier is r²SCAN's highest saddle over the start, with no zero-point energy or correction for images. Where it has several, those within 0.1 eV of that one were tested too, and some lower ones, as where its prefactor is large. Its rate adds the waiting time over any of them that lengthens the wait by a quarter or more in some method. An untested one may still be the slowest. A rate is along that one way, and counts no time in any minimum but the start. A hop's end may fall further. A single hop may be undone, so these aren't the activation energies of diffusion. Climbing-image nudged elastic bands (NEBs) ran towards the likeliest neighbouring minima. A saddle was sought at each hump, and any that converged was relaxed down both sides, until saddles, or NEBs with no hump, joined the two ends, or a few rounds had run. The lowest hops found are given, with each sort of end in turn. Rates are from harmonic transition-state theory with quantum modes and no thermal expansion, times Skodje and Truhlar's tunnelling factor for a parabolic barrier. A prefactor is one saddle's rate divided by exp(−barrier/kT), so it includes the zero-point energy, which the barrier leaves out. Every method's rate has r²SCAN's prefactor, in which any other mode within 15 cm⁻¹ of zero counts as 15. The modes are the whole cell's, at the lower cutoff. Structures and charges are r²SCAN's. In, Ga and Zn count as bonded to O within 2.65, 2.35 and 2.5 Å, and to H within 2.45, 2.2 and 2.25. A bond to O is broken or made if it passes that by 0.15 Å on both sides. Coordinates are in Å from the O, the vacant site, the H or the middle of two H.", "film's_making": "The film is modelled by 8 cubic, periodic and stoichiometric cells of 180 atoms, with no surface and no hydrogen of their own. A learned potential cooled each from a melt, at 10 K/ps from 1,900 to 700 K, at no pressure. r²SCAN relaxed the cells to zero pressure, though a cube keeps a shear stress of about 1 GPa, and aged them: it put a vacancy (neutral, and +2) or a proton at each O, or a hydride beside each metal atom, relaxed, undid that and relaxed again, and kept any form that was over 0.04 eV lower with no O–O or metal–metal bond. A wider search can still find lower ones. A sputtered or ALD film isn't made so, and its structure may differ.", "known_errors": "At 34 sites r²SCAN's search was repeated with twice the effort and another seed. Of their 50 lowest barriers, 37 stayed within 0.05 eV. The rest moved by a median of 24%, and three several-fold, mostly as the defect began in another form. At the full cutoff and with opposite finite differences, 12 hops' r²SCAN prefactors moved by 0.08 of a decade (root mean square; 20%), but the harmonic approximation itself wasn't tested. Converged again in cells eight times as large, in r²SCAN at the lower cutoff, 61 barriers moved by 0.10 eV (root mean square; 12% of their mean), and most where the defect rearranges the film widely. Nine more had saddles whose filled level lay over r²SCAN's conduction edge or within 0.3 eV of it, and at least four of those ionised. Even with their electrons kept at the defect, the nine fell by 25% on average (17% in HSE06 at those structures), and two by over 75%. At the same structures, 31 r²SCAN barriers differed in VASP by 0.05 eV (root mean square; 6%). Against the RPA at the same structures, 36 barriers of defects with H were on average 12% lower in r²SCAN, and 7 to 8% in HSE06 and DD-PBE0, while HISS's scattered by 12%. For 24 of bare vacancies, the root mean square difference was 5% in HSE06 and DD-PBE0, 10% in r²SCAN and 14% in HISS.", "lab_check": "We found no measured barrier or rate that is known to be this defect's, so these values are unchecked. Models of films' anneals and transistors' drift that were built on like calculations have missed their tests against measurements.", "cell": {"atoms": "In12 Ga60 O108", "side_Å": 12.96, "film's_density_g/cm³": 5.5}, "site": "cell 5, site 119 (InGa2), an O that was chosen at random, apart from its cell's others", "charges": [{"charge": "+1", "start": {"vacant_O_site_in_the_perfect_film": {"its_metals_(and_how_many_O_each_has)": "Ga at 1.83 Å (4 O), Ga at 1.85 Å (4 O), In at 2.13 Å (6 O)", "Bader_charge_e": -1.29, "electron's_potential_energy_over_the_mean_at_O_eV": -0.13}, "hydrogen_is": "H on metal", "hydrogen": [{"nearest_O_Å": 2.567, "its_metals": "Ga at 1.62 Å (3 O), In at 2.19 Å (5 O)", "Bader_charge_e": -0.46}]}, "search": "36 relaxations at neighbouring places, 30 NEBs and 41 saddles", "hops": [{"hop": "from H on metal to a hydroxyl", "saddles_on_the_way": 1, "H_moves_Å": [2.02], "film's_change": {"furthest_move": "O by 0.91 Å", "move_over_0.5_Å": "1 O and 1 In", "bonds_broken": "2 In–O and 4 Ga–O", "bonds_made": "2 Ga–O"}, "saddle": {"its_unstable_mode_moves_most": "H", "hydrogen": [{"nearest_O_Å": 1.538, "its_metals": "Ga at 1.88 Å (3 O)", "Bader_charge_e": -0.04}], "atoms_within_3.5_Å_of_the_moving_H_xyz": "H 0.00 0.00 0.00; O 0.24 0.16 -1.51; Ga 0.91 -0.12 1.64; Ga -1.36 1.72 0.38; O 2.32 0.80 0.76; Ga -1.03 -0.91 -2.30; O 0.16 2.70 0.01; In 1.98 2.04 -0.85; O -2.90 0.34 0.67; O 2.05 -1.62 1.65; O -1.80 -2.29 -1.34; Ga 1.76 -0.45 -2.82; In -2.23 -0.72 2.42; O 0.96 -2.13 -2.53", "imaginary_wavenumber_cm⁻¹": 1274}, "end": {"hydrogen_is": "a hydroxyl", "hydrogen": [{"nearest_O_Å": 0.97, "next_O_Å": 2.38, "between_those_O_Å": 3.09, "nearest_O's_metals": "Ga at 1.89 Å (5 O), Ga at 2.18 Å (5 O)", "Bader_charge_e": 0.57}], "trapped_electrons": {"of_the_highest_filled_level": "Ga with 3 O has 23% (and gains 0.75 e), In with 5 O has 12% (and gains 0.35 e), Ga with 5 O has 6% (and gains 0.15 e)", "closest_of_those_metals": "Ga–In at 2.86 Å, against 3.33 in the perfect film"}}, "end_over_the_start_eV": {"r²SCAN": -0.13, "HSE06": -0.05, "DD-PBE0": 0.07, "HISS": 0.35, "HSE06, relaxed": -0.05}, "barrier_eV": {"r²SCAN": 1.32, "HSE06": 1.43, "DD-PBE0": 1.54, "HISS": 1.79, "HSE06, relaxed": 1.42}, "barrier's_range_across_methods": {"eV": 0.48, "percent_of_their_mean": 32}, "zero-point_change_eV": -0.13, "rates": {"100 °C": {"prefactor_THz": 3300.0, "log10_of_the_rate_per_second": {"r²SCAN": -2.3, "HSE06": -3.8, "DD-PBE0": -5.3, "HISS": -8.7, "HSE06, relaxed": -3.7}, "range_in_decades": 6.4, "H's_rate_over_D's": 4.3}, "250 °C": {"prefactor_THz": 790.0, "log10_of_the_rate_per_second": {"r²SCAN": 2.2, "HSE06": 1.1, "DD-PBE0": 0.1, "HISS": -2.4, "HSE06, relaxed": 1.2}, "range_in_decades": 4.6, "H's_rate_over_D's": 2.3}, "400 °C": {"prefactor_THz": 460.0, "log10_of_the_rate_per_second": {"r²SCAN": 4.8, "HSE06": 3.9, "DD-PBE0": 3.1, "HISS": 1.2, "HSE06, relaxed": 4.0}, "range_in_decades": 3.6, "H's_rate_over_D's": 1.9}}}, {"hop": "from H on metal to a hydroxyl", "saddles_on_the_way": 1, "H_moves_Å": [3.55], "film's_change": {"furthest_move": "O by 0.47 Å"}, "saddle": {"its_unstable_mode_moves_most": "H", "hydrogen": [{"nearest_O_Å": 1.428, "next_O_Å": 2.52, "between_those_O_Å": 2.6, "nearest_O's_metals": "Ga at 1.77 Å (4 O), In at 2.19 Å (6 O)", "its_metals": "Ga at 1.70 Å (3 O), Ga at 2.18 Å (4 O), In at 2.45 Å (5 O)", "Bader_charge_e": -0.07}], "atoms_within_3.5_Å_of_the_moving_H_xyz": "H 0.00 0.00 0.00; O 0.25 1.30 -0.52; Ga 1.20 -0.90 0.80; Ga -1.48 1.34 -0.88; In -1.79 -1.21 1.15; O 2.51 0.04 -0.26; O 1.36 0.08 2.45; O -2.75 -0.13 -0.58; In 1.96 1.20 -1.89; O 0.54 -0.27 -2.93; O -1.43 0.43 2.66; O -2.29 2.28 0.53; O -0.44 -2.10 2.54; O 2.31 -2.36 0.61", "imaginary_wavenumber_cm⁻¹": 1228}, "end": {"hydrogen_is": "a hydroxyl", "hydrogen": [{"nearest_O_Å": 0.979, "next_O_Å": 1.83, "between_those_O_Å": 2.8, "nearest_O's_metals": "Ga at 2.03 Å (4 O), In at 2.22 Å (6 O), In at 2.33 Å (5 O)", "Bader_charge_e": 0.61}], "trapped_electrons": {"of_the_highest_filled_level": "Ga with 3 O has 19% (and gains 0.62 e), Ga with 4 O has 18% (and gains 0.54 e)", "closest_of_those_metals": "Ga–Ga at 2.79 Å, against 3.25 in the perfect film"}}, "end_over_the_start_eV": {"r²SCAN": -0.41, "HSE06": -0.48, "DD-PBE0": -0.45, "HISS": -0.36, "HSE06, relaxed": -0.64}, "barrier_eV": {"r²SCAN": 1.48, "HSE06": 1.57, "DD-PBE0": 1.64, "HISS": 1.82, "HSE06, relaxed": 1.56}, "barrier's_range_across_methods": {"eV": 0.34, "percent_of_their_mean": 21}, "zero-point_change_eV": -0.09, "rates": {"100 °C": {"prefactor_THz": 2400.0, "log10_of_the_rate_per_second": {"r²SCAN": -4.6, "HSE06": -5.8, "DD-PBE0": -6.8, "HISS": -9.2, "HSE06, relaxed": -5.7}, "range_in_decades": 4.6, "H's_rate_over_D's": 3.3}, "250 °C": {"prefactor_THz": 860.0, "log10_of_the_rate_per_second": {"r²SCAN": 0.7, "HSE06": -0.1, "DD-PBE0": -0.9, "HISS": -2.6, "HSE06, relaxed": -0.1}, "range_in_decades": 3.3, "H's_rate_over_D's": 2.0}, "400 °C": {"prefactor_THz": 590.0, "log10_of_the_rate_per_second": {"r²SCAN": 3.7, "HSE06": 3.1, "DD-PBE0": 2.5, "HISS": 1.1, "HSE06, relaxed": 3.1}, "range_in_decades": 2.6, "H's_rate_over_D's": 1.7}}}, {"hop": "from H on metal to a hydroxyl", "saddles_on_the_way": 1, "H_moves_Å": [2.51], "film's_change": {"furthest_move": "Ga by 0.39 Å"}, "saddle": {"its_unstable_mode_moves_most": "H", "hydrogen": [{"nearest_O_Å": 1.408, "next_O_Å": 2.29, "between_those_O_Å": 2.67, "nearest_O's_metals": "Ga at 1.90 Å (4 O), Ga at 2.00 Å (5 O), In at 2.35 Å (5 O)", "its_metals": "Ga at 1.92 Å (3 O), In at 2.17 Å (5 O)", "Bader_charge_e": -0.07}], "atoms_within_3.5_Å_of_the_moving_H_xyz": "H 0.00 0.00 0.00; O -0.72 0.28 1.18; Ga 1.65 -0.83 -0.53; In -1.49 -1.58 -0.04; O 1.93 -0.04 1.22; Ga -0.68 0.99 -1.98; Ga 0.53 -0.77 2.34; Ga -0.95 2.16 1.05; O 0.04 -2.28 1.23; O -1.64 2.05 -0.70; O -2.18 -0.41 -1.74; O 0.85 1.92 -2.37; O 0.74 2.78 1.58; O 2.94 0.02 -1.59; Ga 3.00 1.48 1.00", "imaginary_wavenumber_cm⁻¹": 1357}, "end": {"hydrogen_is": "a hydroxyl", "hydrogen": [{"nearest_O_Å": 0.992, "next_O_Å": 1.66, "between_those_O_Å": 2.53, "nearest_O's_metals": "Ga at 1.97 Å (4 O), Ga at 2.19 Å (5 O), In at 2.55 Å (5 O)", "Bader_charge_e": 0.59}], "trapped_electrons": {"of_the_highest_filled_level": "Ga with 3 O has 25% (and gains 0.76 e), In with 5 O has 14% (and gains 0.41 e)", "closest_of_those_metals": "Ga–In at 2.82 Å, against 3.33 in the perfect film"}}, "end_over_the_start_eV": {"r²SCAN": 0.53, "HSE06": 0.49, "DD-PBE0": 0.56, "HISS": 0.76, "HSE06, relaxed": 0.49}, "barrier_eV": {"r²SCAN": 1.62, "HSE06": 1.67, "DD-PBE0": 1.75, "HISS": 1.97, "HSE06, relaxed": 1.67}, "barrier's_range_across_methods": {"eV": 0.35, "percent_of_their_mean": 20}, "zero-point_change_eV": -0.07, "rates": {"100 °C": {"prefactor_THz": 470.0, "log10_of_the_rate_per_second": {"r²SCAN": -7.2, "HSE06": -7.9, "DD-PBE0": -8.9, "HISS": -11.9, "HSE06, relaxed": -7.9}, "range_in_decades": 4.7, "H's_rate_over_D's": 4.5}, "250 °C": {"prefactor_THz": 120.0, "log10_of_the_rate_per_second": {"r²SCAN": -1.5, "HSE06": -2.0, "DD-PBE0": -2.7, "HISS": -4.9, "HSE06, relaxed": -2.0}, "range_in_decades": 3.4, "H's_rate_over_D's": 2.2}, "400 °C": {"prefactor_THz": 77.0, "log10_of_the_rate_per_second": {"r²SCAN": 1.8, "HSE06": 1.4, "DD-PBE0": 0.8, "HISS": -0.8, "HSE06, relaxed": 1.4}, "range_in_decades": 2.6, "H's_rate_over_D's": 1.8}}}]}], "note_on_the_runs": "A run of rough relaxations has up to four, with the time of all and the steps of the longest.", "run_times": ["rough r²SCAN relaxations of a search, in our DFT code, 9 runs (180 atoms): 565 to 1,177 s each on 4 vCPUs (AMD EPYC, Intel Xeon).", "rough r²SCAN bands, with their saddles and descents, in our DFT code, 21 runs (180 atoms): 255 to 3,770 s each on 8 vCPUs (AMD EPYC, Intel Xeon).", "rough r²SCAN bands, with their saddles and descents, in our DFT code, 9 runs (180 atoms): 1,296 to 5,178 s each on 4 vCPUs (AMD EPYC, Intel Xeon).", "r²SCAN saddle search and single point, in our DFT code, 3 runs (180 atoms): 268 to 326 s each on 8 vCPUs (AMD EPYC, Intel Xeon).", "single points in HSE06, DD-PBE0, HISS, with the search for lower states, in our DFT code, 6 runs (180 atoms): 41 to 49 s each on one H100.", "HSE06 saddle search and single point, in our DFT code, 3 runs (180 atoms): 39 to 56 s each on one H100.", "r²SCAN relaxation and single point, in our DFT code, 3 runs (180 atoms): 271 to 360 s each on 8 vCPUs (Intel Xeon).", "HSE06 relaxation and single point, in our DFT code, 3 runs (180 atoms): 26 to 49 s each on one H100.", "the whole cell's rough r²SCAN force constants, by finite differences, in our DFT code, 4 runs (180 atoms): 214 to 317 s each on one H100."]}